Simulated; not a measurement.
{"material": "P6₃mc ZnO(10-10) on F-43m SiC(111)B", "family": "junctions of semiconductors and insulators", "design": {"substrate": "SiC", "film": "ZnO", "fit": 1}, "method": "One abrupt interface between two stoichiometric slabs in vacuum, at 0 K, with the film strained to the substrate. Indices are on the axes of each space group's standard setting. Each crystal was relaxed beforehand in r²SCAN+rVV10 in VASP. The learned potential PET-MAD ranked its faces and endings, and with D3 chose the arrangement, and but for magnetic metals and some other magnets set the film's thinning and inner displacements and each slab's far face, which DFT holds as they are. r²SCAN+rVV10 in our DFT code (PAW, 480 eV, dipole correction) relaxed up to 6 Å on each side of the interface, and the same atoms of each slab alone, for up to three pairs of endings. The values are those of the pair with the highest work of separation less the cost of its two cuts, which is the potential's less what the bare slabs gain in DFT. Band edges are those of the unstrained bulk crystals in HSE06, plus any spin–orbit shift from r²SCAN in VASP, lined up by the atoms' potentials in each slab's middle, and followed to the interface along any field there.", "check_against_measurements": {"summary": "The valence offsets were compared with published measurements on 103 pairs, whatever face was measured, and the conduction offsets on 40, many of them derived from measured gaps. They were 0.91 and 0.93 eV off (root mean square). Half of the valence offsets were within 0.38 eV, but 19 missed by over 1 eV, and the worst by 3.9 eV. Sorted afterwards, those with a face that is said to be made neutral by a partly filled plane, or with a warning of a field, did no better than predicting no change, and those with a gap of over 6 eV were about 1.2 eV off. The work and the dipole are unchecked. About a fifth of the library was added after this comparison: most of its magnets, ordered alloys and semimetals, every crystal of over 24 atoms, and those with Pr, Nd or a noble gas.", "properties": {"valence offset": {"bar": "missed, with a mean error in a change of 0.92 eV, against a bar of 0.35 and 1.76 for predicting no change", "least_change_taken_as_resolved": "0.95 eV"}, "conduction offset": {"bar": "missed, with a mean error in a change of 0.70 eV, against a bar of 0.35 and 1.42 for predicting no change", "least_change_taken_as_resolved": "0.95 eV"}}}, "known_limit": "Our DFT code often warns that a k-mesh, which is shifted off Γ, lacks the crystal's symmetry. For 107 bulk crystals with that warning, the HSE06 gaps were within 0.1 eV of VASP's. Its effect on the slabs is untested.", "warnings": ["Nothing tests how far the two crystals would react in time, or whether this interface could be grown. Other faces, endings or oxygen contents can give very different values."], "caution": "Some of these results are doubtful; see the notes after them.", "substrate": {"formula": "SiC", "space_group": "F-43m", "lattice_lengths_A": [4.35, 4.35, 4.35], "face": "(111)B", "cells_in_the_ending": 4, "outer_planes_before_relaxing": "Si, C₄ at 1.9 Å, Si₄ at 2.5 Å", "on_the_relaxed_bare_face": "each element's outermost atom lies at a depth of 0.0 Å for Si and 0.9 Å for C", "hse06_gap_eV": 2.22, "r2scan_rvv10_gap_without_spin_orbit_coupling_eV": 1.68, "spin_orbit_coupling_included": false, "bare_ionisation_energy_eV": 5.88, "bare_electron_affinity_eV": 3.66}, "film": {"formula": "ZnO", "space_group": "P6_3mc", "lattice_lengths_A": [3.232, 3.232, 5.202], "face": "(10-10)", "cells_in_the_ending": 1, "outer_planes_before_relaxing": "ZnO, ZnO at 0.9 Å, ZnO at 2.8 Å", "on_the_relaxed_bare_face": "each element's outermost atom lies at a depth of 0.0 Å for O and 0.4 Å for Zn", "note": "The lattice lengths are the unstrained crystal's, and the bare levels the strained film's.", "hse06_gap_eV": 2.52, "r2scan_rvv10_gap_without_spin_orbit_coupling_eV": 1.19, "spin_orbit_coupling_included": true, "bare_ionisation_energy_eV": 7.24, "bare_electron_affinity_eV": 4.72}, "fit": "2 cells of ZnO(10-10) on 4 of SiC(111)B, with [1-213] along [10-1], in 32.8 Å² and 136 atoms; the film is strained by +2.4% and −4.8% in the plane and +1.6% along its normal", "values": {"valence_offset_eV": -2.28, "conduction_offset_eV": -1.98, "work_of_separation_J_per_m2": 3.58, "shortest_distance_across_A": 1.66, "interface_dipole_eV": -0.92, "alignment": "staggered (type II), with the lower conduction edge in ZnO and the higher valence edge in SiC"}, "standard_errors": {"valence_offset_eV": 0.2, "conduction_offset_eV": 0.2, "interface_dipole_eV": 0.2}, "definitions": {"valence_offset_eV": "The film's valence edge less the substrate's.", "conduction_offset_eV": "The film's conduction edge less the substrate's.", "work_of_separation_J_per_m2": "The energy to part the interface into two relaxed slabs, with the film still strained.", "shortest_distance_across_A": "The shortest distance between an atom of the substrate and one of the film.", "interface_dipole_eV": "How far joining raises the film's levels against the substrate's, from where a common vacuum level puts them.", "standard_errors": "Rough allowances for tied endings, a field in a slab, charge in r²SCAN's bands or a semimetal's gap on the k-mesh. They aren't statistical, and leave out the method's own error."}, "search": ["the learned potential PET-MAD, with D3's dispersion, relaxed 32 placings of 2 pairs of endings, and has a work of separation of 3.73 J/m² for this one", "SiC(111)B is made neutral by a partly filled outer plane, and ends, before relaxing and in 4 cells of its face, in Si, C₄ at 1.9 Å, Si₄ at 2.5 Å", "ZnO ends, before relaxing and in one cell of its face, in ZnO, ZnO at 0.9 Å, ZnO at 2.8 Å"], "other_endings": [], "bonding": "shortest distance across 1.66 Å (O–Si, the film's atom first); contacts within 1.17 times their covalent radii and 0.7 Å of both atoms' shortest: O–Si 9.2 per nm² at 1.66–1.69 Å, Zn–C 9.2 per nm² at 1.93–1.99 Å", "structure": {"cell_A": [[6.152, 0.0, 0.0], [-3.076, 5.328, 0.0], [0.0, 0.0, 57.6]], "symbols": "Si Si Si C C C C Si Si Si Si C C C C Si Si Si Si C C C C Si Si Si Si C C C C Si Si Si Si C C C C Si Si Si Si C C C C Si Si Si Si C C C C Si Si Si Si C C C C Si Si Si Si C C C C Si Zn O Zn O Zn O Zn O Zn O Zn O Zn O Zn O Zn O Zn O Zn O Zn O Zn O Zn O Zn O Zn O Zn O Zn O Zn O Zn O Zn O Zn O Zn O Zn O Zn O Zn O Zn O Zn O Zn O Zn O Zn O Zn O", "substrate_atoms": 72, "positions_from_the_learned_potential_A": [[-1.5, 2.64, 6.98], [0.0, 0.04, 6.98], [1.5, 2.64, 6.98], [1.52, 0.9, 7.26], [0.0, 3.52, 7.27], [4.64, 0.9, 7.27], [3.08, 3.55, 7.22], [0.0, 3.56, 9.15], [1.55, 0.88, 9.15], [3.08, 3.55, 9.23], [4.61, 0.88, 9.15], [3.08, 1.77, 9.78], [1.54, 4.44, 9.78], [0.0, 1.78, 9.8], [-1.54, 4.44, 9.78], [1.54, 4.44, 11.68], [3.08, 1.78, 11.68], [-1.54, 4.44, 11.68], [0.0, 1.78, 11.68], [4.61, 2.66, 12.31], [6.15, 0.0, 12.31], [1.54, 2.66, 12.31], [3.08, 0.0, 12.31], [0.0, -0.0, 14.19], [-1.54, 2.66, 14.19], [3.08, -0.0, 14.19], [1.54, 2.66, 14.19], [-0.0, 3.55, 14.82], [1.54, 0.89, 14.82], [3.08, 3.55, 14.82], [4.61, 0.89, 14.82], [1.54, 0.89, 16.7], [0.0, 3.55, 16.7], [4.61, 0.89, 16.7], [3.08, 3.55, 16.7], [1.54, 4.44, 17.33], [3.08, 1.78, 17.33], [-1.54, 4.44, 17.33], [0.0, 1.78, 17.33], [3.08, 1.78, 19.22], [1.54, 4.44, 19.22], [-0.0, 1.78, 19.22], [-1.54, 4.44, 19.22], [0.0, -0.0, 19.84], [-1.54, 2.66, 19.84], [3.08, -0.0, 19.84], [1.54, 2.66, 19.84], [-1.54, 2.66, 21.73], [-3.08, 5.33, 21.73], [1.54, 2.66, 21.73], [-0.0, 5.33, 21.73], [1.54, 0.89, 22.35], [0.0, 3.55, 22.35], [4.61, 0.89, 22.35], [3.08, 3.55, 22.35], [-0.02, 3.53, 24.23], [1.52, 0.87, 24.24], [3.06, 3.54, 24.25], [4.61, 0.87, 24.26], [3.05, 1.77, 24.86], [1.51, 4.41, 24.85], [-0.01, 1.75, 24.86], [-1.55, 4.42, 24.86], [1.51, 4.47, 26.76], [3.06, 1.76, 26.76], [-1.6, 4.45, 26.77], [-0.06, 1.79, 26.76], [4.56, 2.67, 27.35], [6.1, 0.02, 27.35], [1.5, 2.68, 27.43], [-0.05, 5.32, 27.3], [1.5, 2.65, 29.26], [2.02, 1.36, 50.26], [2.01, 4.92, 50.62], [0.65, 3.93, 49.73], [-1.04, 4.91, 49.58], [-1.66, 5.26, 47.71], [1.26, 3.57, 47.8], [1.45, 5.24, 46.8], [2.82, 0.9, 46.76], [2.2, 1.25, 44.94], [2.03, 4.9, 44.95], [0.66, 3.91, 43.94], [-1.05, 4.9, 43.93], [-1.64, 5.24, 42.09], [1.26, 3.57, 42.1], [1.43, 5.24, 41.09], [2.8, 0.91, 41.08], [2.2, 1.25, 39.25], [2.03, 4.9, 39.26], [0.66, 3.91, 38.25], [-1.05, 4.9, 38.24], [-1.64, 5.24, 36.4], [1.26, 3.57, 36.42], [1.43, 5.24, 35.41], [2.8, 0.91, 35.4], [2.06, 1.32, 33.72], [2.01, 4.89, 33.5], [5.21, 1.22, 32.45], [3.57, 2.22, 32.79], [2.98, 5.28, 29.34], [0.22, 3.41, 29.99], [0.11, 5.26, 29.23], [1.53, 1.1, 29.91], [3.56, 4.03, 50.26], [0.47, 2.26, 50.62], [5.27, 1.26, 49.73], [3.58, 2.24, 49.58], [2.96, 2.59, 47.71], [-0.28, 0.91, 47.8], [-0.09, 2.57, 46.8], [-1.8, 3.56, 46.76], [3.74, 3.91, 44.94], [0.49, 2.24, 44.95], [5.28, 1.25, 43.94], [3.57, 2.24, 43.93], [2.97, 2.58, 42.09], [-0.28, 0.9, 42.1], [-0.11, 2.58, 41.09], [-1.82, 3.57, 41.08], [3.74, 3.91, 39.25], [0.49, 2.24, 39.26], [5.28, 1.25, 38.25], [3.57, 2.24, 38.24], [2.97, 2.58, 36.4], [-0.28, 0.9, 36.42], [-0.11, 2.58, 35.41], [-1.82, 3.57, 35.4], [3.78, 4.0, 33.52], [0.39, 2.26, 33.44], [0.48, 4.02, 32.66], [-1.08, 5.09, 32.46], [2.77, 1.43, 31.32], [4.63, 0.88, 30.45], [4.61, 2.6, 29.31], [2.85, 3.31, 29.96]], "relaxed_positions_A": [[-1.5, 2.64, 6.98], [0.0, 0.04, 6.98], [1.5, 2.64, 6.98], [1.52, 0.9, 7.26], [0.0, 3.52, 7.27], [4.64, 0.9, 7.27], [3.08, 3.55, 7.22], [0.0, 3.56, 9.15], [1.55, 0.88, 9.15], [3.08, 3.55, 9.23], [4.61, 0.88, 9.15], [3.08, 1.77, 9.78], [1.54, 4.44, 9.78], [0.0, 1.78, 9.8], [-1.54, 4.44, 9.78], [1.54, 4.44, 11.68], [3.08, 1.78, 11.68], [-1.54, 4.44, 11.68], [0.0, 1.78, 11.68], [4.61, 2.66, 12.31], [6.15, 0.0, 12.31], [1.54, 2.66, 12.31], [3.08, 0.0, 12.31], [0.0, 0.0, 14.19], [-1.54, 2.66, 14.19], [3.08, 0.0, 14.19], [1.54, 2.66, 14.19], [0.0, 3.55, 14.82], [1.54, 0.89, 14.82], [3.08, 3.55, 14.82], [4.61, 0.89, 14.82], [1.54, 0.89, 16.7], [0.0, 3.55, 16.7], [4.61, 0.89, 16.7], [3.08, 3.55, 16.7], [1.54, 4.44, 17.33], [3.08, 1.78, 17.33], [-1.54, 4.44, 17.33], [0.0, 1.78, 17.33], [3.08, 1.78, 19.22], [1.54, 4.44, 19.22], [0.0, 1.78, 19.22], [-1.54, 4.44, 19.22], [0.0, 0.0, 19.84], [-1.54, 2.66, 19.84], [3.08, 0.0, 19.84], [1.54, 2.66, 19.84], [-1.54, 2.66, 21.73], [-3.08, 5.33, 21.73], [1.54, 2.66, 21.73], [0.0, 5.33, 21.73], [1.54, 0.89, 22.35], [0.0, 3.55, 22.35], [4.61, 0.89, 22.35], [3.08, 3.55, 22.35], [-0.01, 3.55, 24.25], [1.53, 0.89, 24.25], [3.07, 3.56, 24.24], [4.61, 0.89, 24.26], [3.06, 1.79, 24.88], [1.53, 4.43, 24.86], [0.0, 1.78, 24.87], [-1.55, 4.44, 24.86], [1.53, 4.46, 26.75], [3.08, 1.79, 26.78], [-1.56, 4.44, 26.77], [-0.03, 1.77, 26.77], [4.61, 2.67, 27.35], [6.14, 0.0, 27.34], [1.51, 2.68, 27.45], [-0.01, 5.33, 27.29], [1.52, 2.69, 29.3], [2.05, 1.36, 50.18], [2.04, 4.91, 50.55], [0.69, 3.92, 49.66], [-1.0, 4.9, 49.51], [-1.62, 5.25, 47.64], [1.3, 3.56, 47.73], [1.48, 5.23, 46.73], [2.85, 0.89, 46.69], [2.24, 1.24, 44.87], [2.06, 4.89, 44.88], [0.7, 3.9, 43.87], [-1.01, 4.9, 43.86], [-1.61, 5.24, 42.02], [1.29, 3.56, 42.03], [1.47, 5.24, 41.02], [2.83, 0.9, 41.01], [2.24, 1.24, 39.18], [2.06, 4.89, 39.19], [0.7, 3.9, 38.18], [-1.01, 4.9, 38.17], [-1.61, 5.24, 36.33], [1.29, 3.56, 36.34], [1.47, 5.24, 35.34], [2.83, 0.9, 35.33], [2.07, 1.31, 33.68], [2.01, 4.84, 33.43], [5.25, 1.19, 32.43], [3.59, 2.22, 32.78], [2.99, 5.29, 29.33], [0.26, 3.43, 30.14], [0.11, 5.21, 29.21], [1.52, 1.12, 29.91], [3.59, 4.02, 50.18], [0.5, 2.25, 50.55], [5.3, 1.25, 49.66], [3.61, 2.24, 49.51], [2.99, 2.59, 47.64], [-0.24, 0.9, 47.73], [-0.05, 2.57, 46.73], [-1.76, 3.56, 46.69], [3.77, 3.91, 44.87], [0.53, 2.23, 44.88], [5.31, 1.24, 43.87], [3.6, 2.23, 43.86], [3.0, 2.57, 42.02], [-0.24, 0.9, 42.03], [-0.07, 2.57, 41.02], [-1.78, 3.56, 41.01], [3.77, 3.91, 39.18], [0.53, 2.23, 39.19], [5.31, 1.24, 38.18], [3.6, 2.23, 38.17], [3.0, 2.57, 36.33], [-0.24, 0.9, 36.34], [-0.07, 2.57, 35.34], [-1.78, 3.56, 35.33], [3.8, 4.0, 33.43], [0.42, 2.26, 33.38], [0.58, 3.94, 32.38], [-0.99, 5.06, 32.47], [2.77, 1.34, 31.32], [4.62, 0.87, 30.48], [4.64, 2.58, 29.33], [2.86, 3.35, 30.01]], "largest_force_eV_per_A": 0.043}, "notes_on_the_results": {"warnings": ["The slab of SiC carries a field, by which its levels are put 1.05 eV higher at the interface than in its middle. The values are less sure for that.", "Alone, the slab of SiC has states deep in its gap, as a face that isn't fully reconstructed does. Its bare levels, the dipole and the work may therefore be far from a real surface's, and so may the line-up where the crystals hardly bond.", "The slab of ZnO carries a field, by which its levels are put 0.20 eV lower at the interface than in its middle. The values are less sure for that.", "In r²SCAN's narrower gaps the two crystals' bands overlap, so charge that passes between them may make the offsets too small.", "The joined cell has rearranged, moving an atom of Zn in ZnO by 2.0 Å, and another search could end elsewhere.", "Alone, the slab of SiC has rearranged, moving an atom of Si by 2.0 Å. Its bare levels are that slab's, and the work is measured against it."]}, "run_times": ["structure search with the learned potential PET-MAD and D3 (136 atoms): 448 s on 16 vCPUs (AMD EPYC).", "r²SCAN+rVV10 potentials and edges of a bulk crystal in our DFT code, 2 runs (2 to 4 atoms): 4 to 6 s each on 16 vCPUs (AMD EPYC, Intel Xeon).", "HSE06 band edges of a bulk crystal in our DFT code, 2 runs (2 to 4 atoms): 8 to 13 s each on 16 vCPUs (Intel Xeon).", "r²SCAN+rVV10 relaxation of a slab in our DFT code, 3 runs (64 to 136 atoms): 28 to 280 s each on 16 vCPUs (AMD EPYC).", "r²SCAN+rVV10 single point of a slab in our DFT code, 3 runs (64 to 136 atoms): 31 to 97 s each on 16 vCPUs (AMD EPYC)."]}